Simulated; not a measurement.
{"formula": "Ba5Sr2Ta3O15", "space_group": "I4", "property": "orbital make-up of the electronic states", "method": {"name": "r²SCAN, with Löwdin's projections of the states", "program": "our DFT code", "known_error": "In our tests on 61 crystals, our DFT code and VASP agreed within 0.05 eV on a centre and 1 point on a share nine times in ten, but another choice of orbitals often changes a share by 10 to 60% of itself, and typically moves a centre by 0.1 eV, or by 0.3 for an early metal's d and 0.7 for a metal's p."}, "notes": ["Our DFT code projects the states on free atoms' orbitals, made orthogonal by Löwdin's method, and our own script averages over energy, so counts and shares are approximate.", "A shell's centre is the mean energy of the middle 80% of its filled states, over all its element's atoms, and its marks are the means around their 10% and 90% points. Its count includes its share of the bonds, so a formally empty shell has one too.", "What a shell has below the lowest energy that is counted, as in the 2s bands of N, O and F, is left out, so its count can be short.", "Energies are from the Fermi level, and states are counted down to −12 eV, or −17 for Ba 5p. A shell may have gaps between its marks, so its centre is a mean and needn't be a level. Weight in a distant band can pull a mark far out, and the centre too.", "Densities of states are of both spins, and are converged to about 5%, except beside narrow peaks and in dips. Those at the Fermi level are averaged over about 0.1 eV, so beside a steep edge they take in its tail.", "The rest of the states lies in shells that aren't named, such as most elements' outer s, or in no orbital, as between the atoms. Most metals' empty p shells aren't projected on, so their neighbours' counts and shares take in part of that weight.", "The empty d shells of Ba and Sr are projected on for the shares, and not for the counts.", "The d shells of Ba and Sr are wide enough to take in part of the neighbours' states, so their weight at the Fermi level can be too high.", "These states are calculated without spin–orbit coupling, which would split Ba 5p and Ta 5d.", "The remaining notes are on the crystal's structure and ground state.", "Without a U, r²SCAN can turn an insulating oxide or halide with moments into a metal.", "r²SCAN can give a metal moments that are too large, or that the real one lacks, and can choose the wrong order."], "caution": "The crystal's structure or ground state is in some doubt; see the notes after the results.", "values": {"filled_shells": {"Ba 5p": {"electrons_per_atom": 5.9, "centre_eV": -10.54, "lower_mark_eV": -10.9, "upper_mark_eV": -9.7}, "Ta 5d": {"electrons_per_atom": 2.4, "centre_eV": -2.99, "lower_mark_eV": -4.0, "upper_mark_eV": -2.2}, "O 2p": {"electrons_per_atom": 5.1, "centre_eV": -1.6, "lower_mark_eV": -3.3, "upper_mark_eV": -0.3}}, "states_at_the_fermi_level_per_eV_per_atom": 0.36, "mean_states_per_eV_per_atom_in_ranges_from_the_fermi_level": {"−1.5 to 0 eV": 1.13, "−0.3 to 0 eV": 0.99, "0 to 0.3 eV": 0.14, "0 to 1.5 eV": 0.028}, "shares_at_the_fermi_level_percent": {"O 2p": 95, "Ba 5d": 2, "Sr 4d": 1, "the rest": 3}, "states_at_the_fermi_level_per_eV_per_atom_of_its_element": {"Ba 5d": 0.03, "Sr 4d": 0.034, "Ta 5d": 0.01, "O 2p": 0.57}}, "structure": {"cell": {"a": 13.307, "c": 8.811}, "sites": [["Ba", "4b", 0, 0.5, 0], ["Ba", "8c", 0.1069, 0.2053, 0.4718], ["Ba", "8c", 0.1083, 0.2079, 0.0241], ["Sr", "8c", 0.0867, 0.7339, 0.7505], ["Ta", "2a", 0, 0, 0.2322], ["Ta", "2a", 0, 0, 0.719], ["Ta", "8c", 0.0919, 0.6971, 0.2501], ["O", "2a", 0, 0, 0.0209], ["O", "2a", 0, 0, 0.5044], ["O", "8c", 0.0424, 0.8579, 0.2567], ["O", "8c", 0.054, 0.335, 0.2517], ["O", "8c", 0.06, 0.3742, 0.7485], ["O", "8c", 0.0636, 0.1318, 0.7506], ["O", "8c", 0.087, 0.7147, 0.027], ["O", "8c", 0.0892, 0.7108, 0.4749], ["O", "8c", 0.2298, 0.7503, 0.2509]], "relaxed_in": "r²SCAN", "starting_structure": "a guess, made by putting other elements into another crystal's structure, and relaxing or resizing it with learned potentials"}, "ground_state": {"method": "r²SCAN", "program": "our DFT code", "energy_above_hull_meV_per_atom": 25, "magnetic_order": "ferromagnetic", "kind_of_order_is_decided_in_this_method": false}, "notes_on_the_results": {"notes": ["Within 1.5 eV of the Fermi level the density of states, per eV and atom and averaged over about 0.1 eV, is highest (1.48) at −0.35 eV. It stays above half of that from −1.83 to −0.08 eV, which reaches beyond those 1.5 eV. Within 1.5 eV of the Fermi level it is lowest (0.000) at the upper end of that range.", "The remaining notes are on the crystal's structure and ground state.", "The crystal's relaxation began in space group P1 with 50 atoms in the primitive cell, and ended within 0.03 Å of the higher symmetry of space group I4.", "The magnetic order is undecided, since the lowest states are too close to rank with confidence.", "The ground state's Fermi level lies about 0.2 eV below a gap of about 4.5 eV, with 2 holes between them for every 50 atoms. A functional without exact exchange, or a high symmetry, can spread out a carrier that the real crystal traps."]}, "run_times": {"this_property": ["Our DFT code, r²SCAN single point with density of states, 2 runs (50 atoms, 80 k-points, 441-point k-mesh for the density of states, spin-polarised): 30 to 52 min each on 16 vCPUs.", "Of these, the runs added for the analysis of the shells (methods run: r²SCAN) used 14 vCPU-hours.", "Of these, the runs added for the analysis of the Fermi level (methods run: r²SCAN) used 8.0 vCPU-hours.", "A calculation may also rest on runs that weren't added for it."]}}